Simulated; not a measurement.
{"material": "P4₂/mnm CoF₂(100) on R-3m CdCl₂(0001)", "family": "junctions of semiconductors and insulators", "design": {"substrate": "CdCl2", "film": "CoF2", "fit": 1}, "method": "One abrupt interface between two stoichiometric slabs in vacuum, at 0 K, with the film strained to the substrate. Indices are on the axes of each space group's standard setting. Each crystal was relaxed beforehand in r²SCAN+rVV10 in VASP. The learned potential PET-MAD ranked its faces and endings, and with D3 chose the arrangement, and but for magnetic metals and some other magnets set the film's thinning and inner displacements and each slab's far face, which DFT holds as they are. r²SCAN+rVV10 in our DFT code (PAW, 480 eV, dipole correction) relaxed up to 6 Å on each side of the interface, and the same atoms of each slab alone, for up to three pairs of endings. The values are those of the pair with the highest work of separation less the cost of its two cuts, which is the potential's less what the bare slabs gain in DFT. Band edges are those of the unstrained bulk crystals in HSE06, plus any spin–orbit shift from r²SCAN in VASP, lined up by the atoms' potentials in each slab's middle, and followed to the interface along any field there.", "check_against_measurements": {"summary": "The valence offsets were compared with published measurements on 103 pairs, whatever face was measured, and the conduction offsets on 40, many of them derived from measured gaps. They were 0.91 and 0.93 eV off (root mean square). Half of the valence offsets were within 0.38 eV, but 19 missed by over 1 eV, and the worst by 3.9 eV. Sorted afterwards, those with a face that is said to be made neutral by a partly filled plane, or with a warning of a field, did no better than predicting no change, and those with a gap of over 6 eV were about 1.2 eV off. The work and the dipole are unchecked. About a fifth of the library was added after this comparison: most of its magnets, ordered alloys and semimetals, every crystal of over 24 atoms, and those with Pr, Nd or a noble gas.", "properties": {"valence offset": {"bar": "missed, with a mean error in a change of 0.92 eV, against a bar of 0.35 and 1.76 for predicting no change", "least_change_taken_as_resolved": "0.95 eV"}, "conduction offset": {"bar": "missed, with a mean error in a change of 0.70 eV, against a bar of 0.35 and 1.42 for predicting no change", "least_change_taken_as_resolved": "0.95 eV"}}}, "known_limit": "Our DFT code often warns that a k-mesh, which is shifted off Γ, lacks the crystal's symmetry. For 107 bulk crystals with that warning, the HSE06 gaps were within 0.1 eV of VASP's. Its effect on the slabs is untested.", "warnings": ["HSE06 can miss a magnet's gap by over 1 eV. It makes those of iron(III)'s and chromium(III)'s oxides too wide, and those of manganese(II)'s compounds too narrow.", "Nothing tests how far the two crystals would react in time, or whether this interface could be grown. Other faces, endings or oxygen contents can give very different values."], "caution": "Some of these results are doubtful; see the notes after them.", "substrate": {"formula": "CdCl2", "space_group": "R-3m", "lattice_lengths_A": [3.84, 3.84, 17.376], "face": "(0001)", "cells_in_the_ending": 1, "outer_planes_before_relaxing": "Cl, Cd at 1.4 Å, Cl at 2.9 Å", "on_the_relaxed_bare_face": "each element's outermost atom lies at a depth of 0.0 Å for Cl and 1.4 Å for Cd", "hse06_gap_eV": 4.86, "r2scan_rvv10_gap_without_spin_orbit_coupling_eV": 4.06, "spin_orbit_coupling_included": true, "bare_ionisation_energy_eV": 8.77, "bare_electron_affinity_eV": 3.91}, "film": {"formula": "CoF2", "space_group": "P4_2/mnm", "lattice_lengths_A": [4.632, 4.632, 3.179], "face": "(100)", "cells_in_the_ending": 1, "outer_planes_before_relaxing": "F, Co at 0.9 Å, F at 1.8 Å, F at 2.3 Å", "on_the_relaxed_bare_face": "each element's outermost atom lies at a depth of 0.0 Å for F and 0.9 Å for Co", "space_group_note": "The group is that without the spins. The cell was relaxed in a magnetic order of lower symmetry.", "note": "The lattice lengths are the unstrained crystal's, and the bare levels the strained film's.", "hse06_gap_eV": 4.97, "r2scan_rvv10_gap_without_spin_orbit_coupling_eV": 1.71, "spin_orbit_coupling_included": false, "bare_ionisation_energy_eV": 7.85, "bare_electron_affinity_eV": 2.88}, "fit": "4 cells of CoF₂(100) on 5 of CdCl₂(0001), with [001] along [10-10], in 63.9 Å² and 156 atoms; the film is strained by +4.6% and +3.6% in the plane and −6.2% along its normal", "values": {"valence_offset_eV": 1.13, "conduction_offset_eV": 1.23, "work_of_separation_J_per_m2": 0.21, "shortest_distance_across_A": 2.99, "interface_dipole_eV": 0.21, "alignment": "staggered (type II), with the lower conduction edge in CdCl₂ and the higher valence edge in CoF₂"}, "standard_errors": {}, "definitions": {"valence_offset_eV": "The film's valence edge less the substrate's.", "conduction_offset_eV": "The film's conduction edge less the substrate's.", "work_of_separation_J_per_m2": "The energy to part the interface into two relaxed slabs, with the film still strained.", "shortest_distance_across_A": "The shortest distance between an atom of the substrate and one of the film.", "interface_dipole_eV": "How far joining raises the film's levels against the substrate's, from where a common vacuum level puts them."}, "search": ["the learned potential PET-MAD, with D3's dispersion, relaxed 32 placings, and has a work of separation of 0.20 J/m² for this one", "CdCl₂ ends, before relaxing and in one cell of its face, in Cl, Cd at 1.4 Å, Cl at 2.9 Å", "CoF₂ ends, before relaxing and in one cell of its face, in F, Co at 0.9 Å, F at 1.8 Å, F at 2.3 Å", "the potential has no spin, and was given Zn in place of Co"], "other_endings": [], "bonding": "shortest distance across 2.99 Å (F–Cl, the film's atom first); contacts within 1.17 times their covalent radii and 0.7 Å of both atoms' shortest: none", "magnetism": ["bulk CoF₂ is antiferromagnetic, with 2.7 µB on Co, which came lowest from 7 collinear starts in VASP's r²SCAN before it was relaxed; longer and non-collinear orders weren't tried, and the real crystal's may differ", "in our DFT code's spheres, which differ from VASP's, its magnetic atoms nearest the interface have 2.5 µB on Co, against 2.5 µB on Co at the bare face; inside the slab they have 2.6 µB on Co", "CoF₂'s cells are counted as magnetic ones, and its slab's moments needn't cancel", "with spins started as in the bulk, the joined cell has 0.0 µB, and its parts 0.0"], "moments_of_the_structures_atoms_bohr_magnetons": [0.0, -0.0, -0.0, 0.0, -0.0, -0.0, 0.0, 0.0, 0.0, 0.0, 0.0, 0.0, -0.0, 0.0, 0.0, -0.0, -0.0, -0.0, 0.0, 0.0, 0.0, 0.0, 0.0, 0.0, 0.0, 0.0, -0.0, 0.0, 0.0, 0.0, 0.0, -0.0, 0.0, 0.0, 0.0, 0.0, -0.0, 0.0, 0.0, 0.0, 0.0, -0.0, 0.0, -0.0, 0.0, 0.0, 0.0, 0.0, -0.0, 0.0, -0.0, 0.0, 0.0, -0.0, 0.0, 0.0, 0.0, 0.0, 0.0, 0.0, -0.09, -2.52, -0.01, 0.01, 2.57, 0.02, -0.02, -2.58, -0.02, 0.02, 2.58, 0.02, -0.02, -2.58, -0.02, 0.02, 2.58, 0.02, -0.02, -2.58, -0.01, 0.01, 2.53, 0.09, -0.09, -2.52, -0.01, 0.01, 2.57, 0.02, -0.02, -2.58, -0.02, 0.02, 2.58, 0.02, -0.02, -2.58, -0.02, 0.02, 2.58, 0.02, -0.02, -2.58, -0.01, 0.0, 2.53, 0.09, -0.09, -2.52, -0.01, 0.01, 2.57, 0.02, -0.02, -2.58, -0.02, 0.02, 2.58, 0.02, -0.02, -2.58, -0.02, 0.02, 2.58, 0.02, -0.02, -2.58, -0.01, 0.01, 2.54, 0.09, -0.09, -2.52, -0.01, 0.01, 2.57, 0.02, -0.02, -2.58, -0.02, 0.02, 2.58, 0.02, -0.02, -2.58, -0.02, 0.02, 2.58, 0.02, -0.02, -2.58, -0.01, 0.01, 2.54, 0.09], "structure": {"cell_A": [[0.0, 6.651, 0.0], [-9.6, -3.326, 0.0], [0.0, 0.0, 53.76]], "symbols": "Cl Cd Cl Cl Cd Cl Cl Cd Cl Cl Cd Cl Cl Cd Cl Cl Cd Cl Cl Cd Cl Cl Cd Cl Cl Cd Cl Cl Cd Cl Cl Cd Cl Cl Cd Cl Cl Cd Cl Cl Cd Cl Cl Cd Cl Cl Cd Cl Cl Cd Cl Cl Cd Cl Cl Cd Cl Cl Cd Cl F Co F F Co F F Co F F Co F F Co F F Co F F Co F F Co F F Co F F Co F F Co F F Co F F Co F F Co F F Co F F Co F F Co F F Co F F Co F F Co F F Co F F Co F F Co F F Co F F Co F F Co F F Co F F Co F F Co F F Co F F Co F F Co F", "substrate_atoms": 60, "positions_from_the_learned_potential_A": [[-5.76, 1.11, 6.87], [-5.76, 3.32, 8.31], [-7.68, 2.22, 9.75], [-5.76, 3.33, 12.71], [-7.68, 2.22, 14.15], [-5.76, 1.11, 15.59], [-7.68, 2.22, 18.5], [-5.76, 1.11, 19.94], [-5.76, 3.33, 21.38], [-5.73, 1.12, 24.33], [-7.66, 0.01, 25.72], [-7.64, 2.21, 27.22], [-1.92, 1.11, 6.87], [-1.92, 3.32, 8.31], [-3.84, 2.22, 9.75], [-1.92, 3.33, 12.71], [-3.84, 2.22, 14.15], [-1.92, 1.11, 15.59], [-3.84, 2.22, 18.5], [-1.92, 1.11, 19.94], [-1.92, 3.33, 21.38], [-1.91, 1.08, 24.32], [-3.83, 0.0, 25.82], [-3.78, 2.25, 27.14], [-3.84, 4.43, 6.87], [-3.84, -0.0, 8.31], [-5.76, -1.11, 9.75], [-3.84, -0.0, 12.71], [-5.76, -1.11, 14.15], [-3.84, 4.43, 15.59], [-5.76, -1.11, 18.5], [-3.84, 4.43, 19.94], [-3.84, -0.0, 21.38], [-3.84, 4.48, 24.32], [-5.75, 3.35, 25.77], [-5.79, -1.1, 27.2], [-7.68, -2.22, 6.87], [-7.68, -0.0, 8.31], [-0.0, 2.22, 9.75], [-7.68, -0.0, 12.71], [-0.0, 2.22, 14.15], [-7.68, -2.22, 15.59], [-0.0, 2.22, 18.5], [-7.68, -2.22, 19.94], [-7.68, -0.0, 21.38], [-7.67, -2.23, 24.32], [-9.59, -3.32, 25.84], [-0.01, 2.26, 27.12], [-0.0, 4.43, 6.87], [-0.0, 6.65, 8.31], [-1.92, 5.54, 9.75], [-0.0, -0.0, 12.71], [-1.92, 5.54, 14.15], [-0.0, 4.43, 15.59], [-1.92, 5.54, 18.5], [-0.0, 4.43, 19.94], [-0.0, -0.0, 21.38], [-9.58, 1.17, 24.31], [-1.9, 3.35, 25.68], [-1.92, 5.52, 27.24], [-1.95, 5.54, 46.89], [-1.47, 3.92, 45.98], [-0.33, 5.91, 45.07], [-2.83, 4.15, 44.57], [-8.56, 2.51, 43.68], [-9.47, 0.87, 42.79], [-2.27, 5.84, 42.37], [-1.36, 4.18, 41.48], [-0.45, 5.85, 40.6], [-2.85, 4.19, 40.19], [-8.56, 2.52, 39.31], [-9.47, 0.86, 38.43], [-2.27, 5.84, 38.01], [-1.36, 4.18, 37.13], [-0.45, 5.85, 36.26], [-2.85, 4.19, 35.84], [-8.56, 2.52, 34.96], [-9.47, 0.85, 34.07], [-2.29, 5.86, 33.63], [-1.36, 4.17, 32.76], [-0.42, 5.82, 31.88], [-2.7, 4.24, 31.34], [-3.85, -1.05, 30.49], [-9.18, 0.57, 29.58], [-6.76, 2.21, 46.89], [-6.27, 0.6, 45.98], [-5.13, 2.58, 45.07], [-7.63, 0.82, 44.57], [-3.76, 2.51, 43.68], [-4.67, 0.87, 42.79], [-7.07, 2.51, 42.37], [-6.16, 0.86, 41.48], [-5.25, 2.52, 40.6], [-7.65, 0.86, 40.19], [-3.76, 2.52, 39.31], [-4.67, 0.86, 38.43], [-7.07, 2.52, 38.01], [-6.16, 0.86, 37.13], [-5.25, 2.52, 36.26], [-7.65, 0.86, 35.84], [-3.76, 2.52, 34.96], [-4.67, 0.85, 34.07], [-7.09, 2.53, 33.64], [-6.16, 0.85, 32.77], [-5.23, 2.48, 31.88], [-7.5, 0.92, 31.34], [-8.65, 2.27, 30.48], [-4.38, 0.54, 29.57], [-1.95, 2.21, 46.89], [-1.47, 0.6, 45.98], [-0.33, 2.58, 45.07], [-2.83, 0.82, 44.57], [-8.56, -0.82, 43.68], [-9.47, -2.46, 42.79], [-2.27, 2.51, 42.37], [-1.36, 0.86, 41.48], [-0.45, 2.52, 40.6], [-2.85, 0.86, 40.19], [-8.56, -0.8, 39.31], [-9.47, -2.47, 38.43], [-2.27, 2.52, 38.01], [-1.36, 0.86, 37.13], [-0.45, 2.52, 36.26], [-2.85, 0.86, 35.84], [-8.56, -0.8, 34.96], [-9.48, -2.47, 34.07], [-2.28, 2.53, 33.64], [-1.36, 0.85, 32.76], [-0.42, 2.48, 31.88], [-2.71, 0.92, 31.34], [-3.88, 2.27, 30.47], [-9.17, -2.77, 29.57], [-6.76, -1.11, 46.89], [-6.27, 3.92, 45.98], [-5.13, -0.74, 45.07], [-7.63, -2.51, 44.57], [-3.76, -0.82, 43.68], [-4.67, 4.19, 42.79], [-7.07, -0.81, 42.37], [-6.16, 4.18, 41.48], [-5.25, -0.8, 40.6], [-7.65, -2.47, 40.19], [-3.76, -0.8, 39.31], [-4.67, 4.18, 38.43], [-7.07, -0.81, 38.01], [-6.16, 4.18, 37.13], [-5.25, -0.8, 36.26], [-7.65, -2.47, 35.84], [-3.76, -0.8, 34.96], [-4.67, 4.18, 34.07], [-7.08, -0.8, 33.64], [-6.16, 4.17, 32.77], [-5.22, -0.84, 31.89], [-7.51, -2.4, 31.34], [-8.66, -1.05, 30.47], [-4.4, 3.89, 29.59]], "relaxed_positions_A": [[-5.76, 1.11, 6.87], [-5.76, 3.32, 8.31], [-7.68, 2.22, 9.75], [-5.76, 3.33, 12.71], [-7.68, 2.22, 14.15], [-5.76, 1.11, 15.59], [-7.68, 2.22, 18.5], [-5.76, 1.11, 19.94], [-5.76, 3.33, 21.38], [-5.74, 1.13, 24.35], [-7.66, 0.01, 25.73], [-7.64, 2.21, 27.25], [-1.92, 1.11, 6.87], [-1.92, 3.32, 8.31], [-3.84, 2.22, 9.75], [-1.92, 3.33, 12.71], [-3.84, 2.22, 14.15], [-1.92, 1.11, 15.59], [-3.84, 2.22, 18.5], [-1.92, 1.11, 19.94], [-1.92, 3.33, 21.38], [-1.91, 1.08, 24.33], [-3.83, 0.01, 25.82], [-3.77, 2.25, 27.16], [-3.84, 4.43, 6.87], [-3.84, -0.0, 8.31], [-5.76, -1.11, 9.75], [-3.84, 0.0, 12.71], [-5.76, -1.11, 14.15], [-3.84, 4.43, 15.59], [-5.76, -1.11, 18.5], [-3.84, 4.43, 19.94], [-3.84, 0.0, 21.38], [-3.84, 4.48, 24.33], [-5.75, 3.35, 25.78], [-5.79, -1.1, 27.21], [-7.68, -2.22, 6.87], [-7.68, -0.0, 8.31], [-0.0, 2.22, 9.75], [-7.68, 0.0, 12.71], [0.0, 2.22, 14.15], [-7.68, -2.22, 15.59], [0.0, 2.22, 18.5], [-7.68, -2.22, 19.94], [-7.68, 0.0, 21.38], [-7.67, -2.23, 24.34], [-9.59, -3.32, 25.84], [-0.0, 2.26, 27.13], [-0.0, 4.43, 6.87], [-0.0, 6.65, 8.31], [-1.92, 5.54, 9.75], [0.0, 0.0, 12.71], [-1.92, 5.54, 14.15], [0.0, 4.43, 15.59], [-1.92, 5.54, 18.5], [0.0, 4.43, 19.94], [0.0, 0.0, 21.38], [-9.57, 1.17, 24.33], [-1.9, 3.35, 25.68], [-1.93, 5.53, 27.25], [-1.95, 5.53, 46.85], [-1.47, 3.91, 45.94], [-0.33, 5.9, 45.04], [-2.83, 4.13, 44.53], [-8.56, 2.5, 43.65], [-9.47, 0.86, 42.75], [-2.27, 5.83, 42.34], [-1.36, 4.17, 41.44], [-0.44, 5.84, 40.57], [-2.84, 4.17, 40.15], [-8.56, 2.51, 39.27], [-9.47, 0.84, 38.39], [-2.27, 5.83, 37.98], [-1.36, 4.17, 37.1], [-0.44, 5.84, 36.22], [-2.84, 4.17, 35.8], [-8.56, 2.51, 34.92], [-9.46, 0.84, 34.06], [-2.27, 5.84, 33.61], [-1.35, 4.17, 32.76], [-0.41, 5.82, 31.89], [-2.72, 4.19, 31.34], [-3.85, -1.04, 30.49], [-9.22, 0.6, 29.59], [-6.75, 2.2, 46.85], [-6.27, 0.59, 45.94], [-5.13, 2.57, 45.04], [-7.63, 0.81, 44.53], [-3.76, 2.5, 43.65], [-4.67, 0.86, 42.75], [-7.07, 2.5, 42.34], [-6.16, 0.85, 41.44], [-5.24, 2.51, 40.57], [-7.64, 0.85, 40.15], [-3.76, 2.51, 39.27], [-4.67, 0.84, 38.39], [-7.07, 2.51, 37.98], [-6.16, 0.85, 37.1], [-5.24, 2.51, 36.22], [-7.64, 0.85, 35.8], [-3.76, 2.51, 34.92], [-4.66, 0.85, 34.06], [-7.07, 2.51, 33.61], [-6.16, 0.84, 32.76], [-5.21, 2.49, 31.89], [-7.52, 0.87, 31.34], [-8.65, 2.29, 30.47], [-4.41, 0.58, 29.57], [-1.95, 2.2, 46.85], [-1.47, 0.59, 45.94], [-0.33, 2.57, 45.04], [-2.83, 0.81, 44.53], [-8.56, -0.83, 43.65], [-9.47, -2.47, 42.75], [-2.27, 2.5, 42.34], [-1.36, 0.85, 41.44], [-0.44, 2.51, 40.57], [-2.84, 0.85, 40.15], [-8.56, -0.82, 39.27], [-9.47, -2.48, 38.39], [-2.27, 2.51, 37.98], [-1.36, 0.85, 37.1], [-0.44, 2.51, 36.22], [-2.84, 0.85, 35.8], [-8.56, -0.82, 34.92], [-9.47, -2.48, 34.06], [-2.27, 2.51, 33.61], [-1.36, 0.84, 32.75], [-0.41, 2.49, 31.9], [-2.73, 0.88, 31.33], [-3.87, 2.28, 30.46], [-9.21, -2.74, 29.57], [-6.75, -1.13, 46.85], [-6.27, 3.91, 45.94], [-5.13, -0.75, 45.04], [-7.63, -2.52, 44.53], [-3.76, -0.83, 43.65], [-4.67, 4.18, 42.75], [-7.07, -0.82, 42.34], [-6.16, 4.17, 41.44], [-5.24, -0.81, 40.57], [-7.64, -2.48, 40.15], [-3.76, -0.82, 39.27], [-4.67, 4.17, 38.39], [-7.07, -0.82, 37.98], [-6.16, 4.17, 37.1], [-5.24, -0.81, 36.22], [-7.64, -2.48, 35.8], [-3.76, -0.82, 34.92], [-4.66, 4.17, 34.06], [-7.07, -0.81, 33.61], [-6.16, 4.17, 32.75], [-5.21, -0.83, 31.9], [-7.53, -2.45, 31.33], [-8.67, -1.04, 30.48], [-4.43, 3.93, 29.59]], "largest_force_eV_per_A": 0.068}, "notes_on_the_results": {"warnings": ["CoF₂'s d shells can be filled in several ways of nearly equal energy, and no lower one was sought, in the bulk or in a slab. Its gap and the work are less sure for that."]}, "run_times": ["structure search with the learned potential PET-MAD and D3 (156 atoms): 518 s on 16 vCPUs (AMD EPYC).", "r²SCAN+rVV10 potentials and edges of a bulk crystal in our DFT code, 2 runs (3 to 6 atoms): 5 to 6 s each on 16 vCPUs (AMD EPYC).", "HSE06 band edges of a bulk crystal in our DFT code, 2 runs (3 to 6 atoms): 5 to 8 s each on 16 vCPUs (AMD EPYC).", "r²SCAN+rVV10 relaxation of a slab in our DFT code, 3 runs (60 to 156 atoms): 36 to 1,832 s each on 16 vCPUs (AMD EPYC, Intel Xeon).", "r²SCAN+rVV10 single point of a slab in our DFT code, 3 runs (60 to 156 atoms): 18 to 569 s each on 16 vCPUs (AMD EPYC)."]}